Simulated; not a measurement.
{"material": "P6₃/mmc Ru(10-10) on I-42d ZnSnP₂(101)", "family": "metals on semiconductors and insulators", "design": {"substrate": "ZnSnP2", "film": "Ru", "fit": 1}, "method": "One abrupt interface between two stoichiometric slabs in vacuum, at 0 K, with the film strained to the substrate. Indices are on the axes of each space group's standard setting. Each crystal was relaxed beforehand in r²SCAN+rVV10 in VASP. The learned potential PET-MAD ranked its faces and endings, and with D3 chose the arrangement, and but for magnetic metals and some other magnets set the film's thinning and inner displacements and each slab's far face, which DFT holds as they are. r²SCAN+rVV10 in our DFT code (PAW, 480 eV, dipole correction) relaxed up to 6 Å on each side of the interface, and the same atoms of each slab alone, for up to three pairs of endings. The values are those of the pair with the highest work of separation less the cost of its two cuts, which is the potential's less what the bare slabs gain in DFT. Band edges are those of the unstrained bulk crystals in HSE06, plus any spin–orbit shift from r²SCAN in VASP, lined up by the atoms' potentials in each slab's middle, and followed to the interface along any field there.", "check_against_measurements": {"summary": "The barriers were compared with published measurements on 249 pairs, whatever face was measured and with a pair's two barriers related by its measured gap, and were 0.45 eV off for electrons and 0.53 for holes (root mean square), with the largest misses on wide gaps. Their differences between two substrates under one metal beat predicting none, though for electrons only narrowly without the gaps of over 5 eV, but those between two metals on one substrate didn't: they were 0.44 eV off against 0.38, though 70% of those measured at 0.2 eV or more had the right sign. The works were compared with those of 62 pairs, mostly from liquid drops on ceramics or glass and then raised by 28% (the median by which the solid metals' calculated surface energies exceed their liquids' measured surface tensions), and were 0.76 J/m² too high on average, most of all on nitrides, SiC and diamond, and their differences were worse than predicting none (1.04 against 0.54 J/m²). The dipole is unchecked. Where two metals' barriers were calculated to differ by 0.65 eV or more, the measured difference was typically a third of that, so a ranking of metals is the calculation's, and may not hold in real contacts. The 25 electron barriers that were calculated at 0.6 eV or less, with 1.5 eV or more for holes, were 0.5 eV too low on average. About a fifth of the library was added after this comparison: most of its magnets, ordered alloys and semimetals, every crystal of over 24 atoms, and those with Pr, Nd or a noble gas. Eleven electron barriers with those metals, seven of them Cr's, were then 0.77 eV off, or 0.43 without Cr on BN, which was 2.2 eV too low. Three more were stopped unfinished.", "properties": {"electron barrier": {"bar": "missed, with an error in a change of substrate of 0.63 eV, against a bar of 0.40 and 1.31 for predicting no change", "least_change_taken_as_resolved": "0.65 eV"}, "hole barrier": {"bar": "missed, with an error in a change of substrate of 0.80 eV, against a bar of 0.40 and 1.71 for predicting no change", "least_change_taken_as_resolved": "0.8 eV"}}, "failed": {"a barrier's change between two metals on one substrate": "an error of 0.44 eV, against a bar of 0.40 and 0.38 for predicting no change", "work of separation": "an error in a change of 1.04 J/m², against a bar of 0.45 and 0.54 for predicting no change"}}, "known_limit": "Against measurements of liquid metals on crystals with a gap, this method's works of separation did worse than predicting no change. They are those of ideal, clean faces, and can be many times the measured ones, above all on diamond, SiC and nitrides. Our DFT code often warns that a k-mesh, which is shifted off Γ, lacks the crystal's symmetry. For 107 bulk crystals with that warning, the HSE06 gaps were within 0.1 eV of VASP's. Its effect on the slabs is untested.", "warnings": ["Nothing tests how far the two crystals would react in time, or whether this interface could be grown. Other faces, endings or oxygen contents can give very different values."], "caution": "Some of these results are doubtful; see the notes after them.", "substrate": {"formula": "ZnSnP2", "space_group": "I-42d", "lattice_lengths_A": [5.631, 5.631, 11.285], "face": "(101)", "cells_in_the_ending": 2, "outer_planes_before_relaxing": "Zn, P at 0.6 Å, Zn at 1.3 Å, P₂ at 1.8 Å", "on_the_relaxed_bare_face": "each element's outermost atom lies at a depth of 0.0 Å for P, 0.5 Å for Zn and 2.0 Å for Sn", "hse06_gap_eV": 1.72, "r2scan_rvv10_gap_without_spin_orbit_coupling_eV": 1.29, "spin_orbit_coupling_included": true, "bare_ionisation_energy_eV": 5.51, "bare_electron_affinity_eV": 3.79}, "film": {"formula": "Ru", "space_group": "P6_3/mmc", "lattice_lengths_A": [2.699, 2.699, 4.267], "face": "(10-10)", "cells_in_the_ending": 1, "outer_planes_before_relaxing": "Ru, Ru at 0.8 Å, Ru at 2.3 Å", "note": "The lattice lengths are the unstrained crystal's, and the bare levels the strained film's.", "bare_work_function_eV": 4.8}, "fit": "6 cells of Ru(10-10) on 2 of ZnSnP₂(101), with [1-210] along [010], in 71.0 Å² and 140 atoms; the film is strained by +4.3% and −1.5% in the plane and −0.8% along its normal", "values": {"electron_barrier_eV": 1.13, "hole_barrier_eV": 0.59, "work_of_separation_J_per_m2": 3.32, "shortest_distance_across_A": 2.26, "interface_dipole_eV": -0.12}, "standard_errors": {"work_of_separation_J_per_m2": 0.01, "electron_barrier_eV": 0.12, "hole_barrier_eV": 0.12, "interface_dipole_eV": 0.26, "shortest_distance_across_A": 0.01}, "definitions": {"electron_barrier_eV": "The substrate's conduction edge less the Fermi level.", "hole_barrier_eV": "The Fermi level less the substrate's valence edge.", "work_of_separation_J_per_m2": "The energy to part the interface into two relaxed slabs, with the film still strained.", "shortest_distance_across_A": "The shortest distance between an atom of the substrate and one of the film.", "interface_dipole_eV": "How far joining raises the film's levels against the substrate's, from where a common vacuum level puts them.", "standard_errors": "Rough allowances for tied endings, a field in a slab, charge in r²SCAN's bands or a semimetal's gap on the k-mesh. They aren't statistical, and leave out the method's own error."}, "search": ["the learned potential PET-MAD, with D3's dispersion, relaxed 32 placings of 2 pairs of endings, and has a work of separation of 3.16 J/m² for this one", "ZnSnP₂(101) is made neutral by a partly filled outer plane, and ends, before relaxing and in 2 cells of its face, in Zn, P at 0.6 Å, Zn at 1.3 Å, P₂ at 1.8 Å", "Ru ends, before relaxing and in one cell of its face, in Ru, Ru at 0.8 Å, Ru at 2.3 Å"], "other_endings": ["in the same DFT with ZnSnP₂ ending in P, Zn₂ at 0.6 Å, P₂ at 1.1 Å, Sn₂ at 1.9 Å, which ranks 0.11 J/m² behind: electron barrier 0.89 eV, hole barrier 0.83 eV, dipole +0.40 eV and work of separation 3.31 J/m², with a bare ionisation energy of 5.23 eV for ZnSnP₂ and Ru–P nearest across (its joined cell's furthest atom, of Sn, moved 1.08 Å)", "another pair of endings ties with the first, in this ranking or in the potential's alone, so its values could have come first"], "bonding": "shortest distance across 2.26 Å (Ru–P, the film's atom first); contacts within 1.17 times their covalent radii and 0.7 Å of both atoms' shortest: Ru–P 16.9 per nm² at 2.26–2.70 Å, Ru–Zn 8.4 per nm² at 2.46–2.94 Å, Ru–Sn 7.0 per nm² at 2.66–2.88 Å", "structure": {"cell_A": [[5.631, 0.0, 0.0], [0.0, 12.612, 0.0], [0.0, 0.0, 50.4]], "symbols": "Zn P Zn P P Sn Sn P P Sn Sn P P Zn Zn P P Zn Zn P P Sn Sn P P Sn Sn P P Zn Zn P P Zn Zn P P Sn Sn P P Sn Sn P P Zn Zn P P Zn Zn P P Sn Sn P P Sn Sn P P Zn Zn P P Zn Zn P P Sn Sn P P Sn Sn P P Zn P Zn Ru Ru Ru Ru Ru Ru Ru Ru Ru Ru Ru Ru Ru Ru Ru Ru Ru Ru Ru Ru Ru Ru Ru Ru Ru Ru Ru Ru Ru Ru Ru Ru Ru Ru Ru Ru Ru Ru Ru Ru Ru Ru Ru Ru Ru Ru Ru Ru Ru Ru Ru Ru Ru Ru Ru Ru Ru Ru Ru Ru", "substrate_atoms": 80, "positions_from_the_learned_potential_A": [[0.04, 0.63, 7.85], [1.63, 2.1, 7.37], [0.43, 3.7, 8.57], [4.13, 11.84, 8.68], [1.54, 5.77, 8.62], [2.81, 1.27, 9.42], [0.31, 7.52, 9.85], [1.61, 9.58, 9.89], [4.36, 3.16, 10.09], [5.62, 11.35, 10.68], [2.85, 5.06, 10.68], [1.41, 0.69, 11.45], [4.16, 7.05, 11.49], [0.03, 2.53, 11.97], [2.76, 8.94, 11.92], [4.1, 10.76, 12.6], [1.3, 4.45, 12.59], [2.82, 0.03, 13.22], [0.0, 6.34, 13.22], [4.22, 1.87, 13.74], [1.41, 8.17, 13.74], [2.82, 3.81, 14.48], [0.0, 10.12, 14.48], [1.53, 12.01, 15.11], [4.35, 5.7, 15.11], [0.0, 1.29, 15.74], [2.82, 7.59, 15.74], [1.41, 3.23, 16.48], [4.22, 9.54, 16.48], [0.0, 5.07, 17.0], [2.82, 11.38, 17.0], [4.1, 0.65, 17.63], [1.28, 6.96, 17.63], [2.82, 2.55, 18.26], [0.0, 8.85, 18.26], [4.22, 4.38, 18.78], [1.41, 10.69, 18.78], [2.82, 6.33, 19.52], [0.0, 0.02, 19.52], [1.53, 1.91, 20.15], [4.35, 8.22, 20.15], [0.0, 3.8, 20.78], [2.82, 10.11, 20.78], [1.41, 5.75, 21.52], [4.22, 12.05, 21.52], [0.0, 7.58, 22.04], [2.82, 1.28, 22.04], [4.1, 3.17, 22.67], [1.28, 9.47, 22.67], [2.82, 5.06, 23.3], [0.0, 11.37, 23.3], [4.22, 6.9, 23.82], [1.41, 0.59, 23.82], [2.82, 8.84, 24.56], [0.0, 2.54, 24.56], [1.53, 4.43, 25.19], [4.35, 10.73, 25.19], [0.0, 6.32, 25.82], [2.82, 0.01, 25.82], [1.41, 8.26, 26.56], [4.22, 1.96, 26.56], [0.06, 10.16, 27.15], [2.71, 3.69, 27.11], [3.95, 5.69, 27.53], [1.51, 11.94, 27.87], [3.05, 7.76, 28.2], [5.58, 1.03, 28.25], [4.23, 9.63, 29.09], [1.27, 2.9, 28.9], [3.56, 12.25, 29.59], [5.48, 4.92, 29.31], [1.49, 6.78, 29.63], [4.82, 1.58, 31.85], [0.49, 8.84, 30.65], [1.96, 2.34, 31.31], [1.17, 11.18, 31.69], [4.34, 4.93, 31.62], [1.88, 5.94, 31.66], [4.25, 7.16, 31.78], [3.47, 10.08, 31.49], [4.2, 1.93, 43.03], [2.79, 4.04, 42.4], [2.79, 1.94, 40.86], [1.38, 4.04, 40.12], [4.2, 1.94, 38.53], [2.8, 4.04, 37.79], [2.73, 1.93, 36.26], [1.38, 4.03, 35.48], [4.11, 1.88, 34.0], [2.78, 4.08, 33.13], [4.2, 10.34, 43.03], [2.79, 12.44, 42.4], [2.79, 10.34, 40.86], [1.38, 12.45, 40.12], [4.2, 10.35, 38.53], [2.79, 12.44, 37.81], [2.81, 10.36, 36.23], [1.39, 12.43, 35.49], [4.15, 10.43, 33.96], [2.92, 12.57, 32.3], [4.2, 6.14, 43.03], [2.79, 8.24, 42.4], [2.79, 6.14, 40.86], [1.38, 8.24, 40.12], [4.2, 6.14, 38.53], [2.8, 8.24, 37.8], [2.79, 6.14, 36.21], [1.4, 8.27, 35.48], [4.27, 6.13, 33.97], [2.78, 8.21, 33.17], [1.38, 1.93, 43.03], [5.61, 4.04, 42.4], [5.6, 1.94, 40.86], [4.2, 4.04, 40.12], [1.38, 1.94, 38.53], [5.6, 4.04, 37.79], [5.61, 1.94, 36.2], [4.19, 4.02, 35.47], [1.46, 1.87, 33.98], [5.61, 3.87, 33.16], [1.38, 10.34, 43.03], [5.61, 12.44, 42.4], [5.6, 10.34, 40.86], [4.2, 12.45, 40.12], [1.38, 10.35, 38.53], [5.61, 12.44, 37.75], [5.61, 10.33, 36.17], [4.17, 12.45, 35.51], [1.49, 10.41, 33.9], [5.6, 12.45, 33.16], [1.38, 6.14, 43.03], [5.61, 8.24, 42.4], [5.6, 6.14, 40.86], [4.2, 8.24, 40.12], [1.38, 6.14, 38.53], [5.6, 8.25, 37.78], [5.58, 6.15, 36.24], [4.16, 8.26, 35.46], [1.33, 6.13, 34.04], [5.62, 8.33, 33.23]], "relaxed_positions_A": [[0.04, 0.63, 7.85], [1.63, 2.1, 7.37], [0.43, 3.7, 8.57], [4.13, 11.84, 8.68], [1.54, 5.77, 8.62], [2.81, 1.27, 9.42], [0.31, 7.52, 9.85], [1.61, 9.58, 9.89], [4.36, 3.16, 10.09], [5.62, 11.35, 10.68], [2.85, 5.06, 10.68], [1.41, 0.69, 11.45], [4.16, 7.05, 11.49], [0.03, 2.53, 11.97], [2.76, 8.94, 11.92], [4.1, 10.76, 12.6], [1.3, 4.45, 12.59], [2.82, 0.03, 13.22], [0.0, 6.34, 13.22], [4.22, 1.87, 13.74], [1.41, 8.17, 13.74], [2.82, 3.81, 14.48], [0.0, 10.12, 14.48], [1.53, 12.01, 15.11], [4.35, 5.7, 15.11], [0.0, 1.29, 15.74], [2.82, 7.59, 15.74], [1.41, 3.23, 16.48], [4.22, 9.54, 16.48], [0.0, 5.07, 17.0], [2.82, 11.38, 17.0], [4.1, 0.65, 17.63], [1.28, 6.96, 17.63], [2.82, 2.55, 18.26], [0.0, 8.85, 18.26], [4.22, 4.38, 18.78], [1.41, 10.69, 18.78], [2.82, 6.33, 19.52], [0.0, 0.02, 19.52], [1.53, 1.91, 20.15], [4.35, 8.22, 20.15], [0.0, 3.8, 20.78], [2.82, 10.11, 20.78], [1.41, 5.75, 21.52], [4.22, 12.05, 21.52], [0.0, 7.58, 22.04], [2.82, 1.28, 22.04], [4.1, 3.17, 22.67], [1.28, 9.47, 22.67], [2.82, 5.06, 23.3], [0.0, 11.37, 23.3], [4.22, 6.9, 23.82], [1.41, 0.59, 23.82], [2.82, 8.84, 24.56], [0.0, 2.54, 24.56], [1.53, 4.43, 25.19], [4.35, 10.73, 25.19], [0.0, 6.32, 25.82], [2.82, 0.01, 25.82], [1.41, 8.26, 26.56], [4.22, 1.96, 26.56], [0.04, 10.15, 27.15], [2.71, 3.69, 27.09], [3.94, 5.68, 27.51], [1.51, 11.93, 27.88], [3.05, 7.76, 28.2], [5.61, 1.05, 28.24], [4.24, 9.61, 29.11], [1.31, 2.9, 28.91], [3.56, 12.26, 29.6], [5.46, 4.9, 29.27], [1.48, 6.75, 29.63], [4.74, 1.48, 31.81], [0.54, 8.85, 30.68], [1.87, 2.35, 31.36], [1.17, 11.21, 31.7], [4.34, 4.89, 31.59], [1.8, 5.89, 31.68], [4.24, 7.13, 31.8], [3.48, 10.07, 31.49], [4.21, 1.95, 43.04], [2.8, 4.05, 42.41], [2.8, 1.95, 40.87], [1.39, 4.05, 40.13], [4.21, 1.95, 38.54], [2.81, 4.06, 37.8], [2.77, 1.94, 36.26], [1.41, 4.03, 35.5], [4.17, 1.93, 33.98], [2.82, 4.08, 33.14], [4.21, 10.35, 43.04], [2.8, 12.46, 42.41], [2.8, 10.35, 40.87], [1.39, 12.46, 40.13], [4.21, 10.36, 38.54], [2.8, 12.45, 37.81], [2.83, 10.37, 36.23], [1.41, 12.44, 35.49], [4.15, 10.4, 33.97], [2.9, 12.58, 32.39], [4.21, 6.15, 43.04], [2.8, 8.25, 42.41], [2.8, 6.15, 40.87], [1.39, 8.25, 40.13], [4.21, 6.15, 38.54], [2.8, 8.26, 37.8], [2.8, 6.15, 36.22], [1.41, 8.28, 35.46], [4.26, 6.15, 33.98], [2.79, 8.22, 33.16], [1.39, 1.95, 43.04], [5.62, 4.05, 42.41], [5.62, 1.95, 40.87], [4.21, 4.05, 40.13], [1.39, 1.95, 38.54], [5.61, 4.04, 37.8], [5.64, 1.95, 36.2], [4.22, 4.03, 35.48], [1.48, 1.91, 34.0], [5.69, 3.97, 33.15], [1.39, 10.35, 43.04], [5.62, 12.46, 42.41], [5.62, 10.35, 40.87], [4.21, 12.46, 40.13], [1.39, 10.36, 38.54], [5.61, 12.45, 37.75], [5.6, 10.35, 36.18], [4.17, 12.47, 35.48], [1.49, 10.42, 33.89], [5.6, 12.44, 33.18], [1.39, 6.15, 43.04], [5.62, 8.25, 42.41], [5.62, 6.15, 40.87], [4.21, 8.25, 40.13], [1.39, 6.15, 38.54], [5.62, 8.26, 37.79], [5.61, 6.15, 36.24], [4.17, 8.27, 35.47], [1.37, 6.15, 34.08], [5.62, 8.31, 33.22]], "largest_force_eV_per_A": 0.041}, "notes_on_the_results": {"warnings": ["ZnSnP₂'s bare levels, and so the dipole, are those of its partly filled plane, and may be far from a real surface's. So may the line-up, where the crystals hardly bond.", "The joined cell has rearranged, moving an atom of Zn in ZnSnP₂ by 2.0 Å, and another search could end elsewhere."]}, "run_times": ["structure search with the learned potential PET-MAD and D3 (140 atoms): 248 s on 16 vCPUs (Intel Xeon).", "r²SCAN+rVV10 potentials and edges of a bulk crystal in our DFT code (8 atoms): 7 s on 16 vCPUs (AMD EPYC).", "HSE06 band edges of a bulk crystal in our DFT code (8 atoms): 9 s on 16 vCPUs (AMD EPYC).", "r²SCAN+rVV10 relaxation of a slab in our DFT code, 5 runs (60 to 140 atoms): 69 to 712 s each on 16 vCPUs (AMD EPYC, Intel Xeon).", "r²SCAN+rVV10 single point of a slab in our DFT code, 2 runs (140 atoms): 248 to 249 s each on 60 vCPUs (AMD EPYC).", "r²SCAN+rVV10 single point of a slab in our DFT code, 3 runs (60 to 80 atoms): 120 to 334 s each on 16 vCPUs (AMD EPYC, Intel Xeon)."]}